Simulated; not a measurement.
{"formula": "Mg2As2O5", "space_group": "P-1", "property": "band gap", "method": {"name": "HSE06, without phonons or spin–orbit coupling, but for the values that name the coupling", "program": "dft", "known_error": "In our tests on crystals other than halides to which it gave 4 to 6 eV, HSE06 missed 14 measured band gaps by 0.4 eV on average, nearly always too narrow, and 28 edges of absorption by as much, either way."}, "notes": ["Coordinates of k are in the reciprocal axes of the conventional cell."], "structure": {"cell": {"a": 6.22, "b": 9.055, "c": 9.217, "alpha": 68.06, "beta": 82.18, "gamma": 79.68}, "sites": [["Mg", "2i", 0.1, 0.4102, 0.1546], ["Mg", "2i", 0.1692, 0.7469, 0.5324], ["Mg", "2i", 0.3433, 0.0923, 0.3711], ["Mg", "2i", 0.3945, 0.6041, 0.8504], ["As", "2i", 0.1149, 0.9637, 0.7506], ["As", "2i", 0.2346, 0.7232, 0.1677], ["As", "2i", 0.2773, 0.2163, 0.9833], ["As", "2i", 0.2914, 0.3879, 0.4892], ["O", "2i", 0.1185, 0.7569, 0.772], ["O", "2i", 0.1199, 0.9576, 0.3616], ["O", "2i", 0.1278, 0.3216, 0.3892], ["O", "2i", 0.1735, 0.4271, 0.9109], ["O", "2i", 0.2283, 0.6096, 0.3799], ["O", "2i", 0.3265, 0.5641, 0.0969], ["O", "2i", 0.334, 0.0047, 0.6049], ["O", "2i", 0.3856, 0.2364, 0.1448], ["O", "2i", 0.4632, 0.6546, 0.6127], ["O", "2i", 0.4879, 0.7955, 0.1491]], "relaxed_in": "r²SCAN", "starting_structure": "a guess, made by putting other elements into another crystal's structure, and relaxing or resizing it with learned potentials"}, "values": {"band_gap_eV": 4.2, "gap_type": "indirect", "valence_top_at": "zone-boundary point k = (0, 0.5, 0.5)", "conduction_bottom_at": "zone-boundary point k = (0.5, 0, 0.5)", "least_direct_gap_eV": 4.33, "least_direct_gap_at": "zone-boundary point k = (0.5, 0, 0.5)", "band_gap_with_spin_orbit_eV": 4.2}, "ground_state": {"method": "r²SCAN", "program": "dft", "energy_above_hull_meV_per_atom": 0, "band_gap_eV": 3.43, "magnetic_order": "none"}, "notes_on_the_results": {"notes": ["Spin–orbit coupling doesn't change the gap in r²SCAN on this structure, and so is taken not to change HSE06's."]}, "run_times": {"this_property": ["HSE06 single point with band energies (36 atoms, 12 k-points, bands at 6 k-points): 27 s on 16 vCPUs (AMD EPYC).", "r²SCAN+SOC single point with band energies (36 atoms, 24 k-points, with a search for the band edges over many further k-points): 40 s on 16 vCPUs (AMD EPYC).", "Together these used 18 vCPU-minutes.", "Of these, the runs added for a study of the band edges with spin–orbit coupling (methods run: r²SCAN+SOC) used 11 vCPU-minutes.", "A calculation may also rest on runs that weren't added for it."]}}